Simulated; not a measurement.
{"formula": "Sr2As2S5", "space_group": "Pca2_1", "property": "Bader charges", "method": {"name": "r²SCAN, with Bader's analysis of the density", "program": "our DFT code", "known_error": "In our tests on over 100 crystals, our DFT code's and VASP's mean charges of an element differed by 0.01 e in the median, and by about 0.3 e at most, in perchlorates, where our DFT code's match a calculation with all the electrons."}, "notes": ["Sites are numbered by element in the order of the structure's list, and are given only where an element's atoms differ by 0.05 e or more.", "A Bader charge is not an oxidation state: in a salt it's usually smaller, and in an alloy it also counts how the atoms share the space.", "Our own script averages the atoms' charges, and gives any maximum of the density on a bond between two like atoms of a non-metal or metalloid to those atoms.", "The remaining notes are on the crystal's structure and ground state.", "The gap in r²SCAN is typically 20 to 30% too narrow, by our tests."], "values": {"mean_charges_e": {"Sr": 1.59, "As": 0.82, "S": -0.96}, "charges_of_unlike_sites_e": {"As1": 0.79, "As2": 0.8, "As3": 0.9, "As4": 0.79, "S1": -0.96, "S2": -0.81, "S3": -1.03, "S4": -0.99, "S5": -1.04, "S6": -0.99, "S7": -1.04, "S8": -1.02, "S9": -0.81, "S10": -0.95}, "mean_basin_volumes_Å3": {"Sr": 19.6, "As": 17.5, "S": 29.8}}, "structure": {"cell": {"a": 17.087, "b": 8.996, "c": 11.621}, "sites": [["Sr", "4a", 0.0715, 0.0009, 0], ["Sr", "4a", 0.0789, 0.5026, 0.011], ["Sr", "4a", 0.1762, 0.4969, 0.3403], ["Sr", "4a", 0.1791, 0.9807, 0.3508], ["As", "4a", 0.0043, 0.7191, 0.2725], ["As", "4a", 0.1267, 0.1355, 0.6564], ["As", "4a", 0.1292, 0.7619, 0.7003], ["As", "4a", 0.2415, 0.266, 0.0781], ["S", "4a", 0.0002, 0.4735, 0.2668], ["S", "4a", 0.038, 0.9464, 0.7334], ["S", "4a", 0.0483, 0.7496, 0.4529], ["S", "4a", 0.0726, 0.1985, 0.4874], ["S", "4a", 0.1164, 0.7608, 0.1765], ["S", "4a", 0.133, 0.2266, 0.177], ["S", "4a", 0.1838, 0.7486, 0.8754], ["S", "4a", 0.1969, 0.2373, 0.8963], ["S", "4a", 0.2129, 0.9378, 0.6138], ["S", "4a", 0.2443, 0.508, 0.5896]], "relaxed_in": "r²SCAN", "starting_structure": "a guess, made by putting other elements into another crystal's structure, and relaxing or resizing it with learned potentials"}, "ground_state": {"method": "r²SCAN", "program": "our DFT code", "energy_above_hull_meV_per_atom": 0, "magnetic_order": "none"}, "run_times": {"this_property": ["Our DFT code, r²SCAN single point with Bader charges (72 atoms, 36 k-points): 2.2 min on 16 vCPUs (Intel Xeon)."]}}